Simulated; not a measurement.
{"material": "Fm-3m HoS(100) on P2₁/c LaTaO₄(100)", "family": "metals on semiconductors and insulators", "design": {"substrate": "LaTaO4", "film": "HoS", "fit": 1}, "method": "One abrupt interface between two stoichiometric slabs in vacuum, at 0 K, with the film strained to the substrate. Indices are on the axes of each space group's standard setting. Each crystal was relaxed beforehand in r²SCAN+rVV10 in VASP. The learned potential PET-MAD ranked its faces and endings, and with D3 chose the arrangement, and but for magnetic metals and some other magnets set the film's thinning and inner displacements and each slab's far face, which DFT holds as they are. r²SCAN+rVV10 in our DFT code (PAW, 480 eV, dipole correction) relaxed up to 6 Å on each side of the interface, and the same atoms of each slab alone, for up to three pairs of endings. The values are those of the pair with the highest work of separation less the cost of its two cuts, which is the potential's less what the bare slabs gain in DFT. Band edges are those of the unstrained bulk crystals in HSE06, plus any spin–orbit shift from r²SCAN in VASP, lined up by the atoms' potentials in each slab's middle, and followed to the interface along any field there.", "check_against_measurements": {"summary": "The barriers were compared with published measurements on 249 pairs, whatever face was measured and with a pair's two barriers related by its measured gap, and were 0.45 eV off for electrons and 0.53 for holes (root mean square), with the largest misses on wide gaps. Their differences between two substrates under one metal beat predicting none, though for electrons only narrowly without the gaps of over 5 eV, but those between two metals on one substrate didn't: they were 0.44 eV off against 0.38, though 70% of those measured at 0.2 eV or more had the right sign. The works were compared with those of 62 pairs, mostly from liquid drops on ceramics or glass and then raised by 28% (the median by which the solid metals' calculated surface energies exceed their liquids' measured surface tensions), and were 0.76 J/m² too high on average, most of all on nitrides, SiC and diamond, and their differences were worse than predicting none (1.04 against 0.54 J/m²). The dipole is unchecked. Where two metals' barriers were calculated to differ by 0.65 eV or more, the measured difference was typically a third of that, so a ranking of metals is the calculation's, and may not hold in real contacts. The 25 electron barriers that were calculated at 0.6 eV or less, with 1.5 eV or more for holes, were 0.5 eV too low on average. About a fifth of the library was added after this comparison: most of its magnets, ordered alloys and semimetals, every crystal of over 24 atoms, and those with Pr, Nd or a noble gas. Eleven electron barriers with those metals, seven of them Cr's, were then 0.77 eV off, or 0.43 without Cr on BN, which was 2.2 eV too low. Three more were stopped unfinished.", "properties": {"electron barrier": {"bar": "missed, with an error in a change of substrate of 0.63 eV, against a bar of 0.40 and 1.31 for predicting no change", "least_change_taken_as_resolved": "0.65 eV"}, "hole barrier": {"bar": "missed, with an error in a change of substrate of 0.80 eV, against a bar of 0.40 and 1.71 for predicting no change", "least_change_taken_as_resolved": "0.8 eV"}}, "failed": {"a barrier's change between two metals on one substrate": "an error of 0.44 eV, against a bar of 0.40 and 0.38 for predicting no change", "work of separation": "an error in a change of 1.04 J/m², against a bar of 0.45 and 0.54 for predicting no change"}}, "warnings": ["The 4f electrons of Ho are held in the core, as for a trivalent atom, by pslibrary's PAW files with an added f projector that was set by agreement with VASP.", "Nothing tests how far the two crystals would react in time, or whether this interface could be grown. Other faces, endings or oxygen contents can give very different values."], "caution": "Some of these results are doubtful; see the notes after them.", "substrate": {"formula": "LaTaO4", "space_group": "P2_1/c", "lattice_lengths_A": [7.617, 5.561, 7.799], "face": "(100)", "cells_in_the_ending": 1, "outer_planes_before_relaxing": "La₂O₂, O₂ at 0.3 Å, Ta₂O₂ at 1.6 Å, O₂ at 2.5 Å", "on_the_relaxed_bare_face": "each element's outermost atom lies at a depth of 0.0 Å for O, 0.6 Å for La and 1.4 Å for Ta", "hse06_gap_eV": 5.0, "r2scan_rvv10_gap_without_spin_orbit_coupling_eV": 3.98, "spin_orbit_coupling_included": true, "bare_ionisation_energy_eV": 7.08, "bare_electron_affinity_eV": 2.08}, "film": {"formula": "HoS", "space_group": "Fm-3m", "lattice_lengths_A": [5.457, 5.457, 5.457], "face": "(100)", "cells_in_the_ending": 1, "outer_planes_before_relaxing": "HoS, HoS at 2.7 Å", "on_the_relaxed_bare_face": "each element's outermost atom lies at a depth of 0.0 Å for S and 0.4 Å for Ho", "note": "The lattice lengths are the unstrained crystal's, and the bare levels the strained film's.", "bare_work_function_eV": 2.55}, "fit": "6 cells of HoS(100) on 2 of LaTaO₄(100), with [011] along [001], in 86.7 Å² and 204 atoms; the film is strained by +1.1% and −3.9% in the plane and +0.5% along its normal", "values": {"electron_barrier_eV": 0.18, "hole_barrier_eV": 4.82, "work_of_separation_J_per_m2": 1.56, "shortest_distance_across_A": 2.19, "interface_dipole_eV": 0.29}, "standard_errors": {"electron_barrier_eV": 0.2, "hole_barrier_eV": 0.2, "interface_dipole_eV": 0.2}, "definitions": {"electron_barrier_eV": "The substrate's conduction edge less the Fermi level.", "hole_barrier_eV": "The Fermi level less the substrate's valence edge.", "work_of_separation_J_per_m2": "The energy to part the interface into two relaxed slabs, with the film still strained.", "shortest_distance_across_A": "The shortest distance between an atom of the substrate and one of the film.", "interface_dipole_eV": "How far joining raises the film's levels against the substrate's, from where a common vacuum level puts them.", "standard_errors": "Rough allowances for tied endings, a field in a slab, charge in r²SCAN's bands or a semimetal's gap on the k-mesh. They aren't statistical, and leave out the method's own error."}, "search": ["the learned potential PET-MAD, with D3's dispersion, relaxed 32 placings, and has a work of separation of 1.47 J/m² for this one", "LaTaO₄ ends, before relaxing and in one cell of its face, in La₂O₂, O₂ at 0.3 Å, Ta₂O₂ at 1.6 Å, O₂ at 2.5 Å", "HoS ends, before relaxing and in one cell of its face, in HoS, HoS at 2.7 Å", "the potential has no spin, and was given Y in place of Ho"], "other_endings": [], "bonding": "shortest distance across 2.19 Å (Ho–O, the film's atom first); contacts within 1.17 times their covalent radii and 0.7 Å of both atoms' shortest: Ho–O 9.2 per nm² at 2.19–2.38 Å, S–La 4.6 per nm² at 3.07–3.16 Å", "structure": {"cell_A": [[0.0, 7.799, 0.0], [-11.122, 0.0, 0.0], [0.0, 0.0, 48.0]], "symbols": "O O La La O O Ta Ta O O O O O O O O Ta Ta O O La La O O O O La La O O Ta Ta O O O O O O O O Ta Ta O O La La O O O O La La O O Ta Ta O O O O O O O O Ta Ta O O La La O O O O La La O O Ta Ta O O O O O O O O Ta Ta O O La La O O O O La La O O Ta Ta O O O O O O O O Ta Ta O O La La O O O O La La O O Ta Ta O O O O O O O O Ta Ta O O La La O O Ho S Ho S Ho S Ho S Ho S Ho S Ho S Ho S Ho S Ho S Ho S Ho S Ho S Ho S Ho S Ho S Ho S Ho S Ho S Ho S Ho S Ho S Ho S Ho S Ho S Ho S Ho S Ho S Ho S Ho S", "substrate_atoms": 144, "positions_from_the_learned_potential_A": [[-5.52, 1.83, 6.95], [-2.82, 5.72, 6.95], [-1.46, 3.58, 7.57], [-1.32, 7.48, 7.57], [-2.72, 1.55, 7.27], [-5.62, 5.45, 7.27], [-4.25, 1.71, 8.38], [-4.09, 5.61, 8.38], [-4.59, 7.57, 8.47], [-3.75, 3.67, 8.47], [-2.33, 6.16, 9.4], [-0.45, 2.25, 9.4], [-3.22, 1.47, 10.11], [-5.12, 5.38, 10.11], [-0.92, 0.03, 11.0], [-1.86, 3.93, 11.0], [-1.29, 5.82, 11.02], [-1.49, 1.92, 11.02], [-2.73, 6.1, 12.28], [-0.06, 2.2, 12.28], [-4.05, 4.0, 12.33], [-4.29, 0.1, 12.33], [-0.09, 5.78, 12.63], [-2.69, 1.88, 12.63], [-5.47, 0.25, 14.38], [-2.87, 4.15, 14.38], [-1.51, 2.03, 14.67], [-1.27, 5.93, 14.67], [-2.84, 7.74, 14.72], [-5.51, 3.84, 14.72], [-4.26, 0.18, 15.98], [-4.08, 4.08, 15.98], [-4.64, 6.01, 15.99], [-3.7, 2.11, 15.99], [-2.31, 4.61, 16.83], [-0.47, 0.71, 16.83], [-3.25, 7.71, 17.64], [-5.09, 3.81, 17.64], [-0.92, 6.32, 18.48], [-1.86, 2.42, 18.48], [-1.3, 4.35, 18.49], [-1.48, 0.45, 18.49], [-2.73, 4.59, 19.75], [-0.06, 0.69, 19.75], [-4.05, 2.49, 19.8], [-4.29, 6.39, 19.8], [-0.09, 4.27, 20.09], [-2.69, 0.37, 20.09], [-5.47, 6.54, 21.84], [-2.87, 2.64, 21.84], [-1.51, 0.52, 22.14], [-1.27, 4.42, 22.14], [-2.84, 6.23, 22.18], [-5.51, 2.33, 22.18], [-4.29, 6.45, 23.42], [-4.11, 2.57, 23.43], [-4.66, 4.49, 23.45], [-3.78, 0.6, 23.54], [-2.39, 3.07, 24.34], [-0.39, 6.97, 24.34], [-3.19, 6.11, 25.03], [-5.11, 2.42, 25.15], [-0.96, 4.64, 25.89], [-1.81, 0.75, 25.89], [-1.32, 2.66, 25.9], [-1.46, 6.55, 25.9], [-2.7, 2.83, 27.26], [-0.07, 6.73, 27.26], [-4.11, 0.76, 26.79], [-4.22, 4.64, 26.8], [-0.09, 2.6, 27.47], [-2.69, 6.5, 27.46], [-11.08, 1.83, 6.95], [-8.38, 5.72, 6.95], [-7.02, 3.58, 7.57], [-6.89, 7.48, 7.57], [-8.28, 1.55, 7.27], [-0.06, 5.45, 7.27], [-9.81, 1.71, 8.38], [-9.65, 5.61, 8.38], [-10.15, 7.57, 8.47], [-9.31, 3.67, 8.47], [-7.9, 6.16, 9.4], [-6.01, 2.25, 9.4], [-8.78, 1.47, 10.11], [-10.68, 5.38, 10.11], [-6.49, 0.03, 11.0], [-7.42, 3.93, 11.0], [-6.85, 5.82, 11.02], [-7.05, 1.92, 11.02], [-8.29, 6.1, 12.28], [-5.62, 2.2, 12.28], [-9.61, 4.0, 12.33], [-9.85, 0.1, 12.33], [-5.65, 5.78, 12.63], [-8.25, 1.88, 12.63], [-11.03, 0.25, 14.38], [-8.43, 4.15, 14.38], [-7.07, 2.03, 14.67], [-6.83, 5.93, 14.67], [-8.4, 7.74, 14.72], [-11.07, 3.84, 14.72], [-9.82, 0.18, 15.98], [-9.64, 4.08, 15.98], [-10.2, 6.01, 15.99], [-9.26, 2.11, 15.99], [-7.87, 4.61, 16.83], [-6.03, 0.71, 16.83], [-8.81, 7.71, 17.64], [-10.65, 3.81, 17.64], [-6.48, 6.32, 18.48], [-7.42, 2.42, 18.48], [-6.86, 4.35, 18.49], [-7.04, 0.45, 18.49], [-8.29, 4.59, 19.75], [-5.62, 0.69, 19.75], [-9.61, 2.49, 19.8], [-9.85, 6.39, 19.8], [-5.65, 4.27, 20.09], [-8.25, 0.37, 20.09], [-11.03, 6.54, 21.84], [-8.43, 2.64, 21.84], [-7.07, 0.52, 22.14], [-6.83, 4.42, 22.14], [-8.4, 6.23, 22.18], [-11.07, 2.33, 22.18], [-9.79, 6.47, 23.43], [-9.62, 2.56, 23.42], [-10.12, 4.5, 23.54], [-9.25, 0.6, 23.45], [-8.01, 2.89, 24.59], [-5.89, 6.8, 24.59], [-8.78, 6.32, 25.14], [-10.71, 2.21, 25.04], [-6.71, 4.65, 26.21], [-7.19, 0.75, 26.22], [-6.88, 2.69, 26.23], [-7.01, 6.59, 26.23], [-8.41, 2.78, 27.48], [-5.48, 6.67, 27.48], [-9.67, 0.75, 26.8], [-9.78, 4.66, 26.78], [-5.48, 2.62, 27.66], [-8.41, 6.52, 27.66], [-8.8, 2.7, 40.71], [-6.94, 4.65, 41.05], [-6.94, 4.65, 38.15], [-8.8, 2.7, 38.07], [-8.8, 2.7, 35.35], [-6.94, 4.65, 35.35], [-6.94, 4.65, 32.61], [-8.81, 2.7, 32.6], [-8.74, 2.72, 29.89], [-6.93, 4.65, 29.84], [-5.09, 2.7, 40.71], [-3.24, 4.65, 41.05], [-3.23, 4.65, 38.15], [-5.09, 2.7, 38.07], [-5.09, 2.7, 35.35], [-3.23, 4.65, 35.35], [-3.24, 4.65, 32.62], [-5.08, 2.7, 32.63], [-5.16, 2.68, 29.93], [-3.25, 4.65, 29.8], [-1.38, 2.7, 40.71], [-10.65, 4.65, 41.05], [-10.65, 4.65, 38.15], [-1.38, 2.7, 38.07], [-1.38, 2.7, 35.35], [-10.65, 4.65, 35.35], [-10.65, 4.65, 32.6], [-1.38, 2.7, 32.41], [-1.4, 2.71, 29.26], [-10.66, 4.66, 29.74], [-8.8, 6.6, 40.71], [-6.94, 0.75, 41.05], [-6.94, 0.75, 38.15], [-8.8, 6.6, 38.07], [-8.8, 6.6, 35.35], [-6.94, 0.75, 35.35], [-6.95, 0.75, 32.61], [-8.8, 6.6, 32.63], [-8.73, 6.58, 29.93], [-6.97, 0.75, 29.84], [-5.09, 6.6, 40.71], [-3.24, 0.75, 41.05], [-3.23, 0.75, 38.15], [-5.09, 6.6, 38.07], [-5.09, 6.6, 35.35], [-3.23, 0.75, 35.35], [-3.24, 0.75, 32.6], [-5.08, 6.6, 32.6], [-5.15, 6.61, 29.88], [-3.23, 0.76, 29.74], [-1.38, 6.6, 40.71], [-10.65, 0.75, 41.05], [-10.65, 0.75, 38.15], [-1.38, 6.6, 38.07], [-1.38, 6.6, 35.35], [-10.65, 0.75, 35.35], [-10.64, 0.75, 32.62], [-1.38, 6.6, 32.41], [-1.38, 6.61, 29.26], [-10.64, 0.75, 29.8]], "relaxed_positions_A": [[-5.52, 1.83, 6.95], [-2.82, 5.72, 6.95], [-1.46, 3.58, 7.57], [-1.32, 7.48, 7.57], [-2.72, 1.55, 7.27], [-5.62, 5.45, 7.27], [-4.25, 1.71, 8.38], [-4.09, 5.61, 8.38], [-4.59, 7.57, 8.47], [-3.75, 3.67, 8.47], [-2.33, 6.16, 9.4], [-0.45, 2.25, 9.4], [-3.22, 1.47, 10.11], [-5.12, 5.38, 10.11], [-0.92, 0.03, 11.0], [-1.86, 3.93, 11.0], [-1.29, 5.82, 11.02], [-1.49, 1.92, 11.02], [-2.73, 6.1, 12.28], [-0.06, 2.2, 12.28], [-4.05, 4.0, 12.33], [-4.29, 0.1, 12.33], [-0.09, 5.78, 12.63], [-2.69, 1.88, 12.63], [-5.47, 0.25, 14.38], [-2.87, 4.15, 14.38], [-1.51, 2.03, 14.67], [-1.27, 5.93, 14.67], [-2.84, 7.74, 14.72], [-5.51, 3.84, 14.72], [-4.26, 0.18, 15.98], [-4.08, 4.08, 15.98], [-4.64, 6.01, 15.99], [-3.7, 2.11, 15.99], [-2.31, 4.61, 16.83], [-0.47, 0.71, 16.83], [-3.25, 7.71, 17.64], [-5.09, 3.81, 17.64], [-0.92, 6.32, 18.48], [-1.86, 2.42, 18.48], [-1.3, 4.35, 18.49], [-1.48, 0.45, 18.49], [-2.73, 4.59, 19.75], [-0.06, 0.69, 19.75], [-4.05, 2.49, 19.8], [-4.29, 6.39, 19.8], [-0.09, 4.27, 20.09], [-2.69, 0.37, 20.09], [-5.47, 6.54, 21.84], [-2.87, 2.64, 21.84], [-1.51, 0.52, 22.14], [-1.27, 4.42, 22.14], [-2.84, 6.23, 22.18], [-5.51, 2.33, 22.18], [-4.29, 6.46, 23.43], [-4.11, 2.58, 23.45], [-4.65, 4.5, 23.43], [-3.78, 0.59, 23.54], [-2.35, 3.05, 24.32], [-0.43, 6.95, 24.32], [-3.23, 6.14, 25.06], [-5.08, 2.47, 25.15], [-0.94, 4.65, 25.88], [-1.84, 0.75, 25.88], [-1.32, 2.65, 25.92], [-1.46, 6.55, 25.92], [-2.7, 2.86, 27.26], [-0.08, 6.76, 27.26], [-4.17, 0.76, 26.78], [-4.31, 4.63, 26.8], [-0.11, 2.6, 27.49], [-2.67, 6.5, 27.49], [-11.08, 1.83, 6.95], [-8.38, 5.72, 6.95], [-7.02, 3.58, 7.57], [-6.89, 7.48, 7.57], [-8.28, 1.55, 7.27], [-0.06, 5.45, 7.27], [-9.81, 1.71, 8.38], [-9.65, 5.61, 8.38], [-10.15, 7.57, 8.47], [-9.31, 3.67, 8.47], [-7.9, 6.16, 9.4], [-6.01, 2.25, 9.4], [-8.78, 1.47, 10.11], [-10.68, 5.38, 10.11], [-6.49, 0.03, 11.0], [-7.42, 3.93, 11.0], [-6.85, 5.82, 11.02], [-7.05, 1.92, 11.02], [-8.29, 6.1, 12.28], [-5.62, 2.2, 12.28], [-9.61, 4.0, 12.33], [-9.85, 0.1, 12.33], [-5.65, 5.78, 12.63], [-8.25, 1.88, 12.63], [-11.03, 0.25, 14.38], [-8.43, 4.15, 14.38], [-7.07, 2.03, 14.67], [-6.83, 5.93, 14.67], [-8.4, 7.74, 14.72], [-11.07, 3.84, 14.72], [-9.82, 0.18, 15.98], [-9.64, 4.08, 15.98], [-10.2, 6.01, 15.99], [-9.26, 2.11, 15.99], [-7.87, 4.61, 16.83], [-6.03, 0.71, 16.83], [-8.81, 7.71, 17.64], [-10.65, 3.81, 17.64], [-6.48, 6.32, 18.48], [-7.42, 2.42, 18.48], [-6.86, 4.35, 18.49], [-7.04, 0.45, 18.49], [-8.29, 4.59, 19.75], [-5.62, 0.69, 19.75], [-9.61, 2.49, 19.8], [-9.85, 6.39, 19.8], [-5.65, 4.27, 20.09], [-8.25, 0.37, 20.09], [-11.03, 6.54, 21.84], [-8.43, 2.64, 21.84], [-7.07, 0.52, 22.14], [-6.83, 4.42, 22.14], [-8.4, 6.23, 22.18], [-11.07, 2.33, 22.18], [-9.8, 6.48, 23.45], [-9.61, 2.56, 23.43], [-10.12, 4.49, 23.54], [-9.25, 0.6, 23.43], [-7.94, 2.87, 24.54], [-5.96, 6.77, 24.54], [-8.83, 6.37, 25.15], [-10.67, 2.24, 25.06], [-6.8, 4.65, 26.24], [-7.1, 0.75, 26.25], [-6.89, 2.69, 26.22], [-7.01, 6.59, 26.22], [-8.42, 2.77, 27.53], [-5.48, 6.67, 27.53], [-9.59, 0.73, 26.8], [-9.73, 4.66, 26.78], [-5.47, 2.63, 27.69], [-8.43, 6.53, 27.69], [-8.8, 2.71, 40.63], [-6.95, 4.66, 40.97], [-6.95, 4.66, 38.08], [-8.8, 2.71, 37.99], [-8.8, 2.71, 35.27], [-6.95, 4.66, 35.27], [-6.94, 4.66, 32.55], [-8.81, 2.71, 32.56], [-8.73, 2.72, 29.85], [-6.93, 4.66, 29.82], [-5.1, 2.71, 40.63], [-3.24, 4.66, 40.97], [-3.24, 4.66, 38.08], [-5.1, 2.71, 37.99], [-5.09, 2.71, 35.27], [-3.24, 4.66, 35.27], [-3.24, 4.66, 32.54], [-5.09, 2.7, 32.59], [-5.17, 2.69, 29.88], [-3.26, 4.65, 29.77], [-1.39, 2.71, 40.63], [-10.66, 4.66, 40.97], [-10.66, 4.66, 38.08], [-1.39, 2.71, 37.99], [-1.39, 2.71, 35.27], [-10.66, 4.66, 35.27], [-10.66, 4.66, 32.53], [-1.39, 2.71, 32.4], [-1.4, 2.72, 29.26], [-10.65, 4.67, 29.71], [-8.8, 6.61, 40.63], [-6.95, 0.76, 40.97], [-6.95, 0.76, 38.08], [-8.8, 6.61, 37.99], [-8.8, 6.61, 35.27], [-6.95, 0.76, 35.27], [-6.95, 0.76, 32.55], [-8.81, 6.6, 32.59], [-8.73, 6.59, 29.88], [-6.97, 0.76, 29.82], [-5.1, 6.61, 40.63], [-3.24, 0.76, 40.97], [-3.24, 0.76, 38.08], [-5.1, 6.61, 37.99], [-5.09, 6.61, 35.27], [-3.24, 0.76, 35.27], [-3.24, 0.76, 32.53], [-5.09, 6.61, 32.56], [-5.17, 6.62, 29.85], [-3.25, 0.77, 29.71], [-1.39, 6.61, 40.63], [-10.66, 0.76, 40.97], [-10.66, 0.76, 38.08], [-1.39, 6.61, 37.99], [-1.39, 6.61, 35.27], [-10.66, 0.76, 35.27], [-10.65, 0.76, 32.54], [-1.39, 6.61, 32.4], [-1.38, 6.62, 29.26], [-10.63, 0.75, 29.77]], "largest_force_eV_per_A": 0.011}, "notes_on_the_results": {"known_limit": "Against measurements of liquid metals on crystals with a gap, this method's works of separation did worse than predicting no change. They are those of ideal, clean faces, and can be many times the measured ones, above all on diamond, SiC and nitrides. Where our DFT code holds a lanthanide's 4f shell in the core, it uses pslibrary's PAW files with an added f projector. That projector was set by agreement with VASP, so a repeat in VASP isn't wholly independent. ", "warnings": ["The Fermi level has reached r²SCAN's own conduction band, whose carriers hold it back, so the barriers are less sure. The edges are read just behind the relaxed atoms."]}, "run_times": ["structure search with the learned potential PET-MAD and D3 (204 atoms): 355 s on 16 vCPUs (AMD EPYC).", "r²SCAN+rVV10 potentials and edges of a bulk crystal in our DFT code (24 atoms): 8 s on 16 vCPUs (AMD EPYC).", "HSE06 band edges of a bulk crystal in our DFT code (24 atoms): 14 s on 60 vCPUs (AMD EPYC).", "r²SCAN+rVV10 relaxation of a slab in our DFT code, 3 runs (60 to 204 atoms): 46 to 1,041 s each on 16 vCPUs (AMD EPYC, Intel Xeon).", "r²SCAN+rVV10 single point of a slab in our DFT code (204 atoms): 425 s on 60 vCPUs (Intel Xeon).", "r²SCAN+rVV10 single point of a slab in our DFT code, 2 runs (60 to 144 atoms): 26 to 150 s each on 16 vCPUs (AMD EPYC, Intel Xeon)."]}